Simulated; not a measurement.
{"series": "Thermal ALD on θ-CuAl₂(001) from [CuCl]3", "what_changes": "the co-reactant", "about": "These values are gathered from the members' own records, and the series may have further members that aren't given here. A pair of members is compared in the methods that have both. The methods disagree on it if two put it in opposite orders, each by more than any stated margin, and it's otherwise too close to tell if one is within that margin. Signs are counted likewise. A percentage is null where the mean size is within the margin. Agreement between methods doesn't show that they're right.", "quantities": [{"quantity": "the lowest temperature at which the film grows, limited or not, in K", "methods_and_checks": ["Our own mean-field simulations of thermal ALD on one face of the film, every 25 °C from 50 to 650 °C, with rate constants from plane-wave DFT: rev-vdW-DF2's structures and vibrations, and each functional's single points. Doses are 10 Pa of the precursor for 2 s and 100 Pa of each co-reactant for 10 s. optB88-vdW is close kin to rev-vdW-DF2, and RPBE has no dispersion, which can give a molecule a false barrier to landing. The model has only the film's own surface and buries free carbon only where a quantity says so, so it can miss the decomposition that ends a real window. It assumes that by-products never return, so that an uphill cycle can run, that a dose of Si or B limits itself, and that just one layer of a compound film can react in a cycle, and mixes freely. It also assumes that H and a co-reactant's own species don't crowd the precursor's, though in DFT's layers they do. Many windows rest on that, so a note gives rev-vdW-DF2's value with shared crowding where it differs. Each cycle has its own list of steps, whose choice can change a carbon-bearing precursor's growth hundreds of times, and decide whether there is any. A full layer can jam, since a step's products need their whole size in it, which can give a false lack of growth. Growth can be very sensitive to those sizes: making one residue 7% smaller cut one cycle's a hundredfold, and giving fragments that differ only in H their own sizes, in place of one, moved some onsets by over 200 K, in several functionals alike. Growth counts as the film's where it's near its composition, the precursor doesn't go on depositing with its residues, and no one foreign solid stays favoured, with over one atom a nm² of its foreign elements on the face, through all the doses (in unlimited growth, the precursor's) of the last cycle, or of most of the last ones where they swing. One usually is after some dose, so a real film may be impure. Growth doesn't count as self-limited where a longer dose of the precursor, or of a co-reactant with Al or Zn, was found to raise the deposit steeply, to several layers. All four functionals put every checked deposition from a halide, a carbonyl or RuO4 too far uphill, by about half of its enthalpy's mean size, so a lack of growth, or etching, may be false even where they agree. This model missed our pass mark against published processes (70% of each outcome right, and temperatures within 50 K, better than guessing their median and 75% in order). So did an earlier version, whose cases guided its changes. It ran at its own doses, on flat faces, and is fitted to no case, but wasn't built blind to any. Growth counted, self-limited or not, at any temperature that the paper tried, unless one foreign solid stayed favoured. The figures are rev-vdW-DF2's. Its new cases are too few for a pass. Of 6 processes that grew the metal, it grew it in 3, but all of those are just old cases with one more dose. In 6 that grew an oxide or a nitride, it grew no metal, but nothing else either. For 7 precursors, its temperatures of decomposition were a mean 219 K from the published ones (42% of the absolute temperature; +162 K with its sign), or 120 K (23%; +40 K) if their carbon can become graphite, against 85 K for guessing their median. Many of the published ones are only upper bounds, and one is disputed. On the old cases, which are no test of the changes, it grew the metal in 19 of the 24 that did (RPBE in 4, and rev-vdW-DF2 in 2 if every adsorbate crowds every other), and wrongly in 3 of the 11 that didn't. It was off by 78 K (16%; +58 K) in 18 lowest reported temperatures of growth, against 47 K for guessing, and by 267 K (50%; +255 K) in 8 of decomposition, or 126 K (24%; +37 K) with graphite, against 86 K. Temperatures outside 50 to 650 °C count as those ends, and without graphite 9 of the 15 precursors didn't decompose below 650 °C. Most of the processes that grew the metal burn the ligands of Ru, Rh or Ir, and none confirms the model's growth from a chloride, or of a silicide or an aluminide. The model also missed our pass mark on published processes for Co, Cu, Ni, Pt, W and four nitrides, with no silicide or aluminide among them. They were listed beforehand, but the model was then changed after runs on closely related cycles, and a few weren't calculated. In rev-vdW-DF2 it grew the metal in 13 of 15 that did (7 if every adsorbate crowds every other, and 4 in RPBE), though two of those were only a Cu precursor's own decomposition. The count stayed at 13 until more of nitrogen's steps were added, which made it 14, but that came after these results had been seen, so the gain is no test. It grew the metal in just 2 of 12 more that had been set aside as poorer tests. It grew a conducting nitride in 2 of 10 that did, and only from 450 °C. Of 28 that gave an oxide, another nitride or nothing, it wrongly grew the conductor in 11 (4 with that crowding), and nothing in 14. With O₂ or O₃ as the only co-reactant, all 12 processes of Co, Cu, Ni and W really gave oxides, but it gave the metal in 7. It was off by a mean 122 K (23% of the absolute temperature; +89 K with its sign) in 11 lowest reported temperatures of growth, most of all on the nitrides, against 79 K for guessing their median. In 11 temperatures of decomposition, many only bounds and none on Cu or Ni, it was off by 264 K (51%; +264 K), or 135 K (26%; +84 K) with graphite, against 66 K. Those figures count as 650 °C the 2 that didn't grow below that, and the 7 that didn't decompose (1 with graphite)."], "members": [{"member": "Al(C2H5)3", "note": "None up to 923 K in RPBE. With shared crowding, none. The cycles already deposit from 548 K in optB88-vdW (solid C), and only the favouring of that solid keeps this from counting. How much of it would form wasn't calculated. For this halide the functionals may err downhill. rev-vdW-DF2's enthalpy of 1/4 [CuCl]4(g) → Cu(s) + 1/2 Cl2(g) at 25 °C is 0.72 eV, 28% under ωB97M-V's 1.00 (which uses the metal's measured sublimation), and optB88-vdW's is near it. So their growth, above all by the precursor alone, may be false or begin too cold. Any metal from the precursor by itself grows at this compound face's rates, though it would soon cover the face, so such growth may be false. In rev-vdW-DF2 CuCl's dose is over 10,000 times its vapour pressure at 50 °C, so it would probably just condense there. The model doesn't let it, so any growth there may be false. Growth counts as self-limited at 250 °C in rev-vdW-DF2, though it's unlimited at a lower temperature. Only thresholds tell the two apart, so it may still rise in step with the dose. At 225, 275 and 350 °C in rev-vdW-DF2; 200 °C in optB88-vdW the cycles don't settle, but swing, and their mean is given. Such swings need the model's uniform layer, and may not be real. In rev-vdW-DF2 at 175 to 400 °C a dose converts or removes nearly all of the main solid in the one layer within reach, so with a deeper reach it might go on. Near or below the simulated amounts of Cu*, C2H5*, CH* and Cl*, DFT's layers rebuild the face or react, so their saturation is unsure, and a real face may go on reacting.", "rev-vdW-DF2": 598.0, "r²SCAN+rVV10": 698.0, "optB88-vdW": 623.0}, {"member": "Al(CH3)2Cl and then H2", "note": "None up to 923 K in rev-vdW-DF2, optB88-vdW and RPBE. The cycles already deposit from 673 K in RPBE (solid C), and only the favouring of that solid keeps this from counting. How much of it would form wasn't calculated. For this halide the functionals may err downhill. rev-vdW-DF2's enthalpy of 1/4 [CuCl]4(g) → Cu(s) + 1/2 Cl2(g) at 25 °C is 0.72 eV, 28% under ωB97M-V's 1.00 (which uses the metal's measured sublimation), and optB88-vdW's is near it. So their growth, above all by the precursor alone, may be false or begin too cold. Any metal from the precursor by itself grows at this compound face's rates, though it would soon cover the face, so such growth may be false. In rev-vdW-DF2 CuCl's dose is over 10,000 times its vapour pressure at 50 °C, so it would probably just condense there. The model doesn't let it, so any growth there may be false. Growth counts as self-limited at 550 to 650 °C in RPBE, though it's unlimited at a lower temperature. Only thresholds tell the two apart, so it may still rise in step with the dose. In rev-vdW-DF2 at 325 to 400 °C a dose converts or removes nearly all of the main solid in the one layer within reach, so with a deeper reach it might go on. Near or below the simulated amounts of Cu*, CH3*, CH* and Cl*, DFT's layers rebuild the face or react, so their saturation is unsure, and a real face may go on reacting.", "r²SCAN+rVV10": 698.0}, {"member": "Al(CH3)3", "note": "None up to 923 K in rev-vdW-DF2, optB88-vdW and RPBE. The cycles already deposit from 723 K in rev-vdW-DF2 (solid C) and 723 K in optB88-vdW (solid C), and only the favouring of that solid keeps this from counting. How much of it would form wasn't calculated. For this halide the functionals may err downhill. rev-vdW-DF2's enthalpy of 1/4 [CuCl]4(g) → Cu(s) + 1/2 Cl2(g) at 25 °C is 0.72 eV, 28% under ωB97M-V's 1.00 (which uses the metal's measured sublimation), and optB88-vdW's is near it. So their growth, above all by the precursor alone, may be false or begin too cold. Any metal from the precursor by itself grows at this compound face's rates, though it would soon cover the face, so such growth may be false. In rev-vdW-DF2 CuCl's dose is over 10,000 times its vapour pressure at 50 °C, so it would probably just condense there. The model doesn't let it, so any growth there may be false. In rev-vdW-DF2 at 300 to 400 °C a dose converts or removes nearly all of the main solid in the one layer within reach, so with a deeper reach it might go on. Near or below the simulated amounts of Cu*, CH3*, CH* and Cl*, DFT's layers rebuild the face or react, so their saturation is unsure, and a real face may go on reacting.", "r²SCAN+rVV10": 673.0}, {"member": "Al(CH3)3 and then H2", "note": "None up to 923 K in rev-vdW-DF2, optB88-vdW and RPBE. The cycles already deposit from 798 K in rev-vdW-DF2 (solid C) and 748 K in optB88-vdW (solid C), and only the favouring of that solid keeps this from counting. How much of it would form wasn't calculated. For this halide the functionals may err downhill. rev-vdW-DF2's enthalpy of 1/4 [CuCl]4(g) → Cu(s) + 1/2 Cl2(g) at 25 °C is 0.72 eV, 28% under ωB97M-V's 1.00 (which uses the metal's measured sublimation), and optB88-vdW's is near it. So their growth, above all by the precursor alone, may be false or begin too cold. Any metal from the precursor by itself grows at this compound face's rates, though it would soon cover the face, so such growth may be false. In rev-vdW-DF2 CuCl's dose is over 10,000 times its vapour pressure at 50 °C, so it would probably just condense there. The model doesn't let it, so any growth there may be false. In rev-vdW-DF2 at 300 to 400 °C a dose converts or removes nearly all of the main solid in the one layer within reach, so with a deeper reach it might go on. Near or below the simulated amounts of Cu*, CH3*, CH* and Cl*, DFT's layers rebuild the face or react, so their saturation is unsure, and a real face may go on reacting.", "r²SCAN+rVV10": 673.0}, {"member": "Al(CH3CH(CH2)CH3)3", "note": "None up to 923 K in rev-vdW-DF2, r²SCAN+rVV10, optB88-vdW and RPBE. The cycles already deposit from 323 K in rev-vdW-DF2 (solid AlCl3), and only the favouring of that solid keeps this from counting. How much of it would form wasn't calculated. For this halide the functionals may err downhill. rev-vdW-DF2's enthalpy of 1/4 [CuCl]4(g) → Cu(s) + 1/2 Cl2(g) at 25 °C is 0.72 eV, 28% under ωB97M-V's 1.00 (which uses the metal's measured sublimation), and optB88-vdW's is near it. So their growth, above all by the precursor alone, may be false or begin too cold. Any metal from the precursor by itself grows at this compound face's rates, though it would soon cover the face, so such growth may be false. AlCl3 leaves as fast as its vapour pressure in the model allows at 50 °C in rev-vdW-DF2; 75 to 100 °C in r²SCAN+rVV10; 50 to 100 °C in optB88-vdW. That rate is an upper bound, and the pressure can be several powers of ten off, so any etching, onset or end of growth there is unsure. In rev-vdW-DF2 CuCl's dose is over 10,000 times its vapour pressure at 50 °C, so it would probably just condense there. The model doesn't let it, so any growth there may be false. At 50 °C in optB88-vdW the cycles don't settle, but swing, and their mean is given. Such swings need the model's uniform layer, and may not be real. In rev-vdW-DF2 at 50 to 400 °C a dose converts or removes nearly all of the main solid in the one layer within reach, so with a deeper reach it might go on. Near or below the simulated amounts of Cu*, CH* and Cl*, DFT's layers rebuild the face or react, so their saturation is unsure, and a real face may go on reacting."}, {"member": "Al(N(CH3)2)3 and then H2", "note": "None up to 923 K in rev-vdW-DF2, r²SCAN+rVV10, optB88-vdW and RPBE. For this halide the functionals may err downhill. rev-vdW-DF2's enthalpy of 1/4 [CuCl]4(g) → Cu(s) + 1/2 Cl2(g) at 25 °C is 0.72 eV, 28% under ωB97M-V's 1.00 (which uses the metal's measured sublimation), and optB88-vdW's is near it. So their growth, above all by the precursor alone, may be false or begin too cold. Any metal from the precursor by itself grows at this compound face's rates, though it would soon cover the face, so such growth may be false. In rev-vdW-DF2 CuCl's dose is over 10,000 times its vapour pressure at 50 °C, so it would probably just condense there. The model doesn't let it, so any growth there may be false. Growth counts as self-limited at 300 to 575 °C in RPBE, though it's unlimited at a lower temperature. Only thresholds tell the two apart, so it may still rise in step with the dose. At 200 to 225 °C in RPBE the cycles don't settle, but swing, and their mean is given. Such swings need the model's uniform layer, and may not be real. In rev-vdW-DF2 at 150 to 225 °C a dose converts or removes nearly all of the main solid in the one layer within reach, so with a deeper reach it might go on. Near or below the simulated amounts of Cu*, Cl* and N*, DFT's layers rebuild the face or react, so their saturation is unsure, and a real face may go on reacting."}, {"member": "AlCl3 and then H2", "note": "None up to 923 K in rev-vdW-DF2, r²SCAN+rVV10, optB88-vdW and RPBE. For this halide the functionals may err downhill. rev-vdW-DF2's enthalpy of 1/4 [CuCl]4(g) → Cu(s) + 1/2 Cl2(g) at 25 °C is 0.72 eV, 28% under ωB97M-V's 1.00 (which uses the metal's measured sublimation), and optB88-vdW's is near it. So their growth, above all by the precursor alone, may be false or begin too cold. Any metal from the precursor by itself grows at this compound face's rates, though it would soon cover the face, so such growth may be false. In rev-vdW-DF2 CuCl's dose is over 10,000 times its vapour pressure at 50 °C, so it would probably just condense there. The model doesn't let it, so any growth there may be false. Near or below the simulated amounts of Cu* and Cl*, DFT's layers rebuild the face or react, so their saturation is unsure, and a real face may go on reacting."}, {"member": "AlH(CH3)2", "note": "None up to 923 K in rev-vdW-DF2 and r²SCAN+rVV10. With shared crowding, 348 K. The cycles already deposit from 323 K in rev-vdW-DF2 (solid AlCl3), and only the favouring of that solid keeps this from counting. How much of it would form wasn't calculated. For this halide the functionals may err downhill. rev-vdW-DF2's enthalpy of 1/4 [CuCl]4(g) → Cu(s) + 1/2 Cl2(g) at 25 °C is 0.72 eV, 28% under ωB97M-V's 1.00 (which uses the metal's measured sublimation), and optB88-vdW's is near it. So their growth, above all by the precursor alone, may be false or begin too cold. Any metal from the precursor by itself grows at this compound face's rates, though it would soon cover the face, so such growth may be false. AlCl3 leaves as fast as its vapour pressure in the model allows at 50 °C in rev-vdW-DF2; 75 to 100 °C in r²SCAN+rVV10; 75 °C in optB88-vdW. That rate is an upper bound, and the pressure can be several powers of ten off, so any etching, onset or end of growth there is unsure. In rev-vdW-DF2 CuCl's dose is over 10,000 times its vapour pressure at 50 °C, so it would probably just condense there. The model doesn't let it, so any growth there may be false. In rev-vdW-DF2 at 50 to 400 °C a dose converts or removes nearly all of the main solid in the one layer within reach, so with a deeper reach it might go on. Near or below the simulated amounts of Cu*, CH3*, CH* and Cl*, DFT's layers rebuild the face or react, so their saturation is unsure, and a real face may go on reacting.", "optB88-vdW": 373.0, "RPBE": 398.0}, {"member": "AlH3(N(CH3)3)", "note": "None up to 923 K in rev-vdW-DF2 and RPBE. For this halide the functionals may err downhill. rev-vdW-DF2's enthalpy of 1/4 [CuCl]4(g) → Cu(s) + 1/2 Cl2(g) at 25 °C is 0.72 eV, 28% under ωB97M-V's 1.00 (which uses the metal's measured sublimation), and optB88-vdW's is near it. So their growth, above all by the precursor alone, may be false or begin too cold. Any metal from the precursor by itself grows at this compound face's rates, though it would soon cover the face, so such growth may be false. No calculated solid limits how fast AlHCl2 can leave, so that volatility is assumed. AlCl3 leaves as fast as its vapour pressure in the model allows at 50 °C in rev-vdW-DF2; 50 to 100 °C in r²SCAN+rVV10; 50 to 100 °C in optB88-vdW. That rate is an upper bound, and the pressure can be several powers of ten off, so any etching, onset or end of growth there is unsure. In rev-vdW-DF2 CuCl's dose is over 10,000 times its vapour pressure at 50 °C, so it would probably just condense there. The model doesn't let it, so any growth there may be false. In rev-vdW-DF2 at 50 to 400 °C a dose converts or removes nearly all of the main solid in the one layer within reach, so with a deeper reach it might go on. Near or below the simulated amounts of Cu* and Cl*, DFT's layers rebuild the face or react, so their saturation is unsure, and a real face may go on reacting.", "r²SCAN+rVV10": 348.0, "optB88-vdW": 648.0}, {"member": "AlI3 and then H2", "note": "None up to 923 K in rev-vdW-DF2, r²SCAN+rVV10, optB88-vdW and RPBE. For this halide the functionals may err downhill. rev-vdW-DF2's enthalpy of 1/4 [CuCl]4(g) → Cu(s) + 1/2 Cl2(g) at 25 °C is 0.72 eV, 28% under ωB97M-V's 1.00 (which uses the metal's measured sublimation), and optB88-vdW's is near it. So their growth, above all by the precursor alone, may be false or begin too cold. Any metal from the precursor by itself grows at this compound face's rates, though it would soon cover the face, so such growth may be false. In rev-vdW-DF2 CuCl's dose is over 10,000 times its vapour pressure at 50 °C, so it would probably just condense there. The model doesn't let it, so any growth there may be false. At 375 to 400 °C in RPBE the cycles don't settle, but swing, and their mean is given. Such swings need the model's uniform layer, and may not be real. Up to 400 °C the film is etched as CuI in only some functionals (400 °C in RPBE), so that may be their error. At 400 °C that gas's vapour pressure is about 1e-4 Pa in rev-vdW-DF2, 1e-7 Pa in r²SCAN+rVV10, 1e-4 Pa in optB88-vdW and 1e2 Pa in RPBE. Near or below the simulated amounts of Cu*, Cl* and I*, DFT's layers rebuild the face or react, so their saturation is unsure, and a real face may go on reacting."}], "agreement": {"margin": 25.0, "all methods but RPBE": {"on_each_member's_sign": {"agree": 2, "disagree": 0}, "on_each_pair's_order": {"agree": 0, "disagree": 0, "too_close_to_tell": 1}}, "all methods": {"on_each_member's_sign": {"agree": 3, "disagree": 0}, "on_each_pair's_order": {"agree": 0, "disagree": 0, "too_close_to_tell": 1}}, "optB88-vdW against r²SCAN+rVV10": {"on_each_member's_sign": {"agree": 2, "disagree": 0}, "on_each_pair's_order": {"agree": 0, "disagree": 0, "too_close_to_tell": 1}, "mean_difference": 112.0, "mean_absolute_difference_as_percent_of_the_mean_size": 35.9, "mean_absolute_difference_in_changes_between_members_as_percent_of_their_mean_size": 107.1}}}, {"quantity": "the width of the film's window of self-limited growth up to 400 °C, in K (25 for each temperature in it)", "methods_and_checks": ["Our own mean-field simulations of thermal ALD on one face of the film, every 25 °C from 50 to 650 °C, with rate constants from plane-wave DFT: rev-vdW-DF2's structures and vibrations, and each functional's single points. Doses are 10 Pa of the precursor for 2 s and 100 Pa of each co-reactant for 10 s. optB88-vdW is close kin to rev-vdW-DF2, and RPBE has no dispersion, which can give a molecule a false barrier to landing. The model has only the film's own surface and buries free carbon only where a quantity says so, so it can miss the decomposition that ends a real window. It assumes that by-products never return, so that an uphill cycle can run, that a dose of Si or B limits itself, and that just one layer of a compound film can react in a cycle, and mixes freely. It also assumes that H and a co-reactant's own species don't crowd the precursor's, though in DFT's layers they do. Many windows rest on that, so a note gives rev-vdW-DF2's value with shared crowding where it differs. Each cycle has its own list of steps, whose choice can change a carbon-bearing precursor's growth hundreds of times, and decide whether there is any. A full layer can jam, since a step's products need their whole size in it, which can give a false lack of growth. Growth can be very sensitive to those sizes: making one residue 7% smaller cut one cycle's a hundredfold, and giving fragments that differ only in H their own sizes, in place of one, moved some onsets by over 200 K, in several functionals alike. Growth counts as the film's where it's near its composition, the precursor doesn't go on depositing with its residues, and no one foreign solid stays favoured, with over one atom a nm² of its foreign elements on the face, through all the doses (in unlimited growth, the precursor's) of the last cycle, or of most of the last ones where they swing. One usually is after some dose, so a real film may be impure. Growth doesn't count as self-limited where a longer dose of the precursor, or of a co-reactant with Al or Zn, was found to raise the deposit steeply, to several layers. All four functionals put every checked deposition from a halide, a carbonyl or RuO4 too far uphill, by about half of its enthalpy's mean size, so a lack of growth, or etching, may be false even where they agree. This model missed our pass mark against published processes (70% of each outcome right, and temperatures within 50 K, better than guessing their median and 75% in order). So did an earlier version, whose cases guided its changes. It ran at its own doses, on flat faces, and is fitted to no case, but wasn't built blind to any. Growth counted, self-limited or not, at any temperature that the paper tried, unless one foreign solid stayed favoured. The figures are rev-vdW-DF2's. Its new cases are too few for a pass. Of 6 processes that grew the metal, it grew it in 3, but all of those are just old cases with one more dose. In 6 that grew an oxide or a nitride, it grew no metal, but nothing else either. For 7 precursors, its temperatures of decomposition were a mean 219 K from the published ones (42% of the absolute temperature; +162 K with its sign), or 120 K (23%; +40 K) if their carbon can become graphite, against 85 K for guessing their median. Many of the published ones are only upper bounds, and one is disputed. On the old cases, which are no test of the changes, it grew the metal in 19 of the 24 that did (RPBE in 4, and rev-vdW-DF2 in 2 if every adsorbate crowds every other), and wrongly in 3 of the 11 that didn't. It was off by 78 K (16%; +58 K) in 18 lowest reported temperatures of growth, against 47 K for guessing, and by 267 K (50%; +255 K) in 8 of decomposition, or 126 K (24%; +37 K) with graphite, against 86 K. Temperatures outside 50 to 650 °C count as those ends, and without graphite 9 of the 15 precursors didn't decompose below 650 °C. Most of the processes that grew the metal burn the ligands of Ru, Rh or Ir, and none confirms the model's growth from a chloride, or of a silicide or an aluminide. The model also missed our pass mark on published processes for Co, Cu, Ni, Pt, W and four nitrides, with no silicide or aluminide among them. They were listed beforehand, but the model was then changed after runs on closely related cycles, and a few weren't calculated. In rev-vdW-DF2 it grew the metal in 13 of 15 that did (7 if every adsorbate crowds every other, and 4 in RPBE), though two of those were only a Cu precursor's own decomposition. The count stayed at 13 until more of nitrogen's steps were added, which made it 14, but that came after these results had been seen, so the gain is no test. It grew the metal in just 2 of 12 more that had been set aside as poorer tests. It grew a conducting nitride in 2 of 10 that did, and only from 450 °C. Of 28 that gave an oxide, another nitride or nothing, it wrongly grew the conductor in 11 (4 with that crowding), and nothing in 14. With O₂ or O₃ as the only co-reactant, all 12 processes of Co, Cu, Ni and W really gave oxides, but it gave the metal in 7. It was off by a mean 122 K (23% of the absolute temperature; +89 K with its sign) in 11 lowest reported temperatures of growth, most of all on the nitrides, against 79 K for guessing their median. In 11 temperatures of decomposition, many only bounds and none on Cu or Ni, it was off by 264 K (51%; +264 K), or 135 K (26%; +84 K) with graphite, against 66 K. Those figures count as 650 °C the 2 that didn't grow below that, and the 7 that didn't decompose (1 with graphite)."], "members": [{"member": "Al(C2H5)3", "note": "For this halide the functionals may err downhill. rev-vdW-DF2's enthalpy of 1/4 [CuCl]4(g) → Cu(s) + 1/2 Cl2(g) at 25 °C is 0.72 eV, 28% under ωB97M-V's 1.00 (which uses the metal's measured sublimation), and optB88-vdW's is near it. So their growth, above all by the precursor alone, may be false or begin too cold. Any metal from the precursor by itself grows at this compound face's rates, though it would soon cover the face, so such growth may be false. In rev-vdW-DF2 CuCl's dose is over 10,000 times its vapour pressure at 50 °C, so it would probably just condense there. The model doesn't let it, so any growth there may be false. Growth counts as self-limited at 250 °C in rev-vdW-DF2, though it's unlimited at a lower temperature. Only thresholds tell the two apart, so it may still rise in step with the dose. At 225, 275 and 350 °C in rev-vdW-DF2; 200 °C in optB88-vdW the cycles don't settle, but swing, and their mean is given. Such swings need the model's uniform layer, and may not be real. In rev-vdW-DF2 at 175 to 400 °C a dose converts or removes nearly all of the main solid in the one layer within reach, so with a deeper reach it might go on. Near or below the simulated amounts of Cu*, C2H5*, CH* and Cl*, DFT's layers rebuild the face or react, so their saturation is unsure, and a real face may go on reacting.", "rev-vdW-DF2": 0.0, "r²SCAN+rVV10": 0.0, "optB88-vdW": 0.0, "RPBE": 0.0}, {"member": "Al(CH3)2Cl and then H2", "note": "For this halide the functionals may err downhill. rev-vdW-DF2's enthalpy of 1/4 [CuCl]4(g) → Cu(s) + 1/2 Cl2(g) at 25 °C is 0.72 eV, 28% under ωB97M-V's 1.00 (which uses the metal's measured sublimation), and optB88-vdW's is near it. So their growth, above all by the precursor alone, may be false or begin too cold. Any metal from the precursor by itself grows at this compound face's rates, though it would soon cover the face, so such growth may be false. In rev-vdW-DF2 CuCl's dose is over 10,000 times its vapour pressure at 50 °C, so it would probably just condense there. The model doesn't let it, so any growth there may be false. Growth counts as self-limited at 550 to 650 °C in RPBE, though it's unlimited at a lower temperature. Only thresholds tell the two apart, so it may still rise in step with the dose. In rev-vdW-DF2 at 325 to 400 °C a dose converts or removes nearly all of the main solid in the one layer within reach, so with a deeper reach it might go on. Near or below the simulated amounts of Cu*, CH3*, CH* and Cl*, DFT's layers rebuild the face or react, so their saturation is unsure, and a real face may go on reacting.", "rev-vdW-DF2": 0.0, "r²SCAN+rVV10": 0.0, "optB88-vdW": 0.0, "RPBE": 0.0}, {"member": "Al(CH3)3", "note": "For this halide the functionals may err downhill. rev-vdW-DF2's enthalpy of 1/4 [CuCl]4(g) → Cu(s) + 1/2 Cl2(g) at 25 °C is 0.72 eV, 28% under ωB97M-V's 1.00 (which uses the metal's measured sublimation), and optB88-vdW's is near it. So their growth, above all by the precursor alone, may be false or begin too cold. Any metal from the precursor by itself grows at this compound face's rates, though it would soon cover the face, so such growth may be false. In rev-vdW-DF2 CuCl's dose is over 10,000 times its vapour pressure at 50 °C, so it would probably just condense there. The model doesn't let it, so any growth there may be false. In rev-vdW-DF2 at 300 to 400 °C a dose converts or removes nearly all of the main solid in the one layer within reach, so with a deeper reach it might go on. Near or below the simulated amounts of Cu*, CH3*, CH* and Cl*, DFT's layers rebuild the face or react, so their saturation is unsure, and a real face may go on reacting.", "rev-vdW-DF2": 0.0, "r²SCAN+rVV10": 0.0, "optB88-vdW": 0.0, "RPBE": 0.0}, {"member": "Al(CH3)3 and then H2", "note": "For this halide the functionals may err downhill. rev-vdW-DF2's enthalpy of 1/4 [CuCl]4(g) → Cu(s) + 1/2 Cl2(g) at 25 °C is 0.72 eV, 28% under ωB97M-V's 1.00 (which uses the metal's measured sublimation), and optB88-vdW's is near it. So their growth, above all by the precursor alone, may be false or begin too cold. Any metal from the precursor by itself grows at this compound face's rates, though it would soon cover the face, so such growth may be false. In rev-vdW-DF2 CuCl's dose is over 10,000 times its vapour pressure at 50 °C, so it would probably just condense there. The model doesn't let it, so any growth there may be false. In rev-vdW-DF2 at 300 to 400 °C a dose converts or removes nearly all of the main solid in the one layer within reach, so with a deeper reach it might go on. Near or below the simulated amounts of Cu*, CH3*, CH* and Cl*, DFT's layers rebuild the face or react, so their saturation is unsure, and a real face may go on reacting.", "rev-vdW-DF2": 0.0, "r²SCAN+rVV10": 0.0, "optB88-vdW": 0.0, "RPBE": 0.0}, {"member": "Al(CH3CH(CH2)CH3)3", "note": "For this halide the functionals may err downhill. rev-vdW-DF2's enthalpy of 1/4 [CuCl]4(g) → Cu(s) + 1/2 Cl2(g) at 25 °C is 0.72 eV, 28% under ωB97M-V's 1.00 (which uses the metal's measured sublimation), and optB88-vdW's is near it. So their growth, above all by the precursor alone, may be false or begin too cold. Any metal from the precursor by itself grows at this compound face's rates, though it would soon cover the face, so such growth may be false. AlCl3 leaves as fast as its vapour pressure in the model allows at 50 °C in rev-vdW-DF2; 75 to 100 °C in r²SCAN+rVV10; 50 to 100 °C in optB88-vdW. That rate is an upper bound, and the pressure can be several powers of ten off, so any etching, onset or end of growth there is unsure. In rev-vdW-DF2 CuCl's dose is over 10,000 times its vapour pressure at 50 °C, so it would probably just condense there. The model doesn't let it, so any growth there may be false. At 50 °C in optB88-vdW the cycles don't settle, but swing, and their mean is given. Such swings need the model's uniform layer, and may not be real. In rev-vdW-DF2 at 50 to 400 °C a dose converts or removes nearly all of the main solid in the one layer within reach, so with a deeper reach it might go on. Near or below the simulated amounts of Cu*, CH* and Cl*, DFT's layers rebuild the face or react, so their saturation is unsure, and a real face may go on reacting.", "rev-vdW-DF2": 0.0, "r²SCAN+rVV10": 0.0, "optB88-vdW": 0.0, "RPBE": 0.0}, {"member": "Al(N(CH3)2)3 and then H2", "note": "For this halide the functionals may err downhill. rev-vdW-DF2's enthalpy of 1/4 [CuCl]4(g) → Cu(s) + 1/2 Cl2(g) at 25 °C is 0.72 eV, 28% under ωB97M-V's 1.00 (which uses the metal's measured sublimation), and optB88-vdW's is near it. So their growth, above all by the precursor alone, may be false or begin too cold. Any metal from the precursor by itself grows at this compound face's rates, though it would soon cover the face, so such growth may be false. In rev-vdW-DF2 CuCl's dose is over 10,000 times its vapour pressure at 50 °C, so it would probably just condense there. The model doesn't let it, so any growth there may be false. Growth counts as self-limited at 300 to 575 °C in RPBE, though it's unlimited at a lower temperature. Only thresholds tell the two apart, so it may still rise in step with the dose. At 200 to 225 °C in RPBE the cycles don't settle, but swing, and their mean is given. Such swings need the model's uniform layer, and may not be real. In rev-vdW-DF2 at 150 to 225 °C a dose converts or removes nearly all of the main solid in the one layer within reach, so with a deeper reach it might go on. Near or below the simulated amounts of Cu*, Cl* and N*, DFT's layers rebuild the face or react, so their saturation is unsure, and a real face may go on reacting.", "rev-vdW-DF2": 0.0, "r²SCAN+rVV10": 0.0, "optB88-vdW": 0.0, "RPBE": 0.0}, {"member": "AlCl3 and then H2", "note": "For this halide the functionals may err downhill. rev-vdW-DF2's enthalpy of 1/4 [CuCl]4(g) → Cu(s) + 1/2 Cl2(g) at 25 °C is 0.72 eV, 28% under ωB97M-V's 1.00 (which uses the metal's measured sublimation), and optB88-vdW's is near it. So their growth, above all by the precursor alone, may be false or begin too cold. Any metal from the precursor by itself grows at this compound face's rates, though it would soon cover the face, so such growth may be false. In rev-vdW-DF2 CuCl's dose is over 10,000 times its vapour pressure at 50 °C, so it would probably just condense there. The model doesn't let it, so any growth there may be false. Near or below the simulated amounts of Cu* and Cl*, DFT's layers rebuild the face or react, so their saturation is unsure, and a real face may go on reacting.", "rev-vdW-DF2": 0.0, "r²SCAN+rVV10": 0.0, "optB88-vdW": 0.0, "RPBE": 0.0}, {"member": "AlH(CH3)2", "note": "For this halide the functionals may err downhill. rev-vdW-DF2's enthalpy of 1/4 [CuCl]4(g) → Cu(s) + 1/2 Cl2(g) at 25 °C is 0.72 eV, 28% under ωB97M-V's 1.00 (which uses the metal's measured sublimation), and optB88-vdW's is near it. So their growth, above all by the precursor alone, may be false or begin too cold. Any metal from the precursor by itself grows at this compound face's rates, though it would soon cover the face, so such growth may be false. AlCl3 leaves as fast as its vapour pressure in the model allows at 50 °C in rev-vdW-DF2; 75 to 100 °C in r²SCAN+rVV10; 75 °C in optB88-vdW. That rate is an upper bound, and the pressure can be several powers of ten off, so any etching, onset or end of growth there is unsure. In rev-vdW-DF2 CuCl's dose is over 10,000 times its vapour pressure at 50 °C, so it would probably just condense there. The model doesn't let it, so any growth there may be false. In rev-vdW-DF2 at 50 to 400 °C a dose converts or removes nearly all of the main solid in the one layer within reach, so with a deeper reach it might go on. Near or below the simulated amounts of Cu*, CH3*, CH* and Cl*, DFT's layers rebuild the face or react, so their saturation is unsure, and a real face may go on reacting.", "rev-vdW-DF2": 0.0, "r²SCAN+rVV10": 0.0, "optB88-vdW": 0.0, "RPBE": 0.0}, {"member": "AlH3(N(CH3)3)", "note": "For this halide the functionals may err downhill. rev-vdW-DF2's enthalpy of 1/4 [CuCl]4(g) → Cu(s) + 1/2 Cl2(g) at 25 °C is 0.72 eV, 28% under ωB97M-V's 1.00 (which uses the metal's measured sublimation), and optB88-vdW's is near it. So their growth, above all by the precursor alone, may be false or begin too cold. Any metal from the precursor by itself grows at this compound face's rates, though it would soon cover the face, so such growth may be false. No calculated solid limits how fast AlHCl2 can leave, so that volatility is assumed. AlCl3 leaves as fast as its vapour pressure in the model allows at 50 °C in rev-vdW-DF2; 50 to 100 °C in r²SCAN+rVV10; 50 to 100 °C in optB88-vdW. That rate is an upper bound, and the pressure can be several powers of ten off, so any etching, onset or end of growth there is unsure. In rev-vdW-DF2 CuCl's dose is over 10,000 times its vapour pressure at 50 °C, so it would probably just condense there. The model doesn't let it, so any growth there may be false. In rev-vdW-DF2 at 50 to 400 °C a dose converts or removes nearly all of the main solid in the one layer within reach, so with a deeper reach it might go on. Near or below the simulated amounts of Cu* and Cl*, DFT's layers rebuild the face or react, so their saturation is unsure, and a real face may go on reacting.", "rev-vdW-DF2": 0.0, "r²SCAN+rVV10": 0.0, "optB88-vdW": 0.0, "RPBE": 0.0}, {"member": "AlI3 and then H2", "note": "For this halide the functionals may err downhill. rev-vdW-DF2's enthalpy of 1/4 [CuCl]4(g) → Cu(s) + 1/2 Cl2(g) at 25 °C is 0.72 eV, 28% under ωB97M-V's 1.00 (which uses the metal's measured sublimation), and optB88-vdW's is near it. So their growth, above all by the precursor alone, may be false or begin too cold. Any metal from the precursor by itself grows at this compound face's rates, though it would soon cover the face, so such growth may be false. In rev-vdW-DF2 CuCl's dose is over 10,000 times its vapour pressure at 50 °C, so it would probably just condense there. The model doesn't let it, so any growth there may be false. At 375 to 400 °C in RPBE the cycles don't settle, but swing, and their mean is given. Such swings need the model's uniform layer, and may not be real. Up to 400 °C the film is etched as CuI in only some functionals (400 °C in RPBE), so that may be their error. At 400 °C that gas's vapour pressure is about 1e-4 Pa in rev-vdW-DF2, 1e-7 Pa in r²SCAN+rVV10, 1e-4 Pa in optB88-vdW and 1e2 Pa in RPBE. Near or below the simulated amounts of Cu*, Cl* and I*, DFT's layers rebuild the face or react, so their saturation is unsure, and a real face may go on reacting.", "rev-vdW-DF2": 0.0, "r²SCAN+rVV10": 0.0, "optB88-vdW": 0.0, "RPBE": 0.0}], "agreement": {"margin": 25.0, "all methods but RPBE": {"on_each_member's_sign": {"agree": 0, "disagree": 0, "too_close_to_tell": 10}, "on_each_pair's_order": {"agree": 0, "disagree": 0, "too_close_to_tell": 45}}, "all methods": {"on_each_member's_sign": {"agree": 0, "disagree": 0, "too_close_to_tell": 10}, "on_each_pair's_order": {"agree": 0, "disagree": 0, "too_close_to_tell": 45}}, "r²SCAN+rVV10 against rev-vdW-DF2": {"on_each_member's_sign": {"agree": 0, "disagree": 0, "too_close_to_tell": 10}, "on_each_pair's_order": {"agree": 0, "disagree": 0, "too_close_to_tell": 45}, "mean_difference": 0.0, "mean_absolute_difference_as_percent_of_the_mean_size": null, "mean_absolute_difference_in_changes_between_members_as_percent_of_their_mean_size": null}, "optB88-vdW against rev-vdW-DF2": {"on_each_member's_sign": {"agree": 0, "disagree": 0, "too_close_to_tell": 10}, "on_each_pair's_order": {"agree": 0, "disagree": 0, "too_close_to_tell": 45}, "mean_difference": 0.0, "mean_absolute_difference_as_percent_of_the_mean_size": null, "mean_absolute_difference_in_changes_between_members_as_percent_of_their_mean_size": null}, "RPBE against rev-vdW-DF2": {"on_each_member's_sign": {"agree": 0, "disagree": 0, "too_close_to_tell": 10}, "on_each_pair's_order": {"agree": 0, "disagree": 0, "too_close_to_tell": 45}, "mean_difference": 0.0, "mean_absolute_difference_as_percent_of_the_mean_size": null, "mean_absolute_difference_in_changes_between_members_as_percent_of_their_mean_size": null}}}]}